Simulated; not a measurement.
{"material": "R3m InSe(0001) on P-3m1 HfS₂(0001)", "family": "junctions of semiconductors and insulators", "design": {"substrate": "HfS2", "film": "InSe R3m", "fit": 1}, "method": "One abrupt interface between two stoichiometric slabs in vacuum, at 0 K, with the film strained to the substrate. Indices are on the axes of each space group's standard setting. Each crystal was relaxed beforehand in r²SCAN+rVV10 in VASP. The learned potential PET-MAD ranked its faces and endings, and with D3 chose the arrangement, and but for magnetic metals and some other magnets set the film's thinning and inner displacements and each slab's far face, which DFT holds as they are. r²SCAN+rVV10 in our DFT code (PAW, 480 eV, dipole correction) relaxed up to 6 Å on each side of the interface, and the same atoms of each slab alone, for up to three pairs of endings. The values are those of the pair with the highest work of separation less the cost of its two cuts, which is the potential's less what the bare slabs gain in DFT. Band edges are those of the unstrained bulk crystals in HSE06, plus any spin–orbit shift from r²SCAN in VASP, lined up by the atoms' potentials in each slab's middle, and followed to the interface along any field there.", "check_against_measurements": {"summary": "The valence offsets were compared with published measurements on 103 pairs, whatever face was measured, and the conduction offsets on 40, many of them derived from measured gaps. They were 0.91 and 0.93 eV off (root mean square). Half of the valence offsets were within 0.38 eV, but 19 missed by over 1 eV, and the worst by 3.9 eV. Sorted afterwards, those with a face that is said to be made neutral by a partly filled plane, or with a warning of a field, did no better than predicting no change, and those with a gap of over 6 eV were about 1.2 eV off. The work and the dipole are unchecked. About a fifth of the library was added after this comparison: most of its magnets, ordered alloys and semimetals, every crystal of over 24 atoms, and those with Pr, Nd or a noble gas.", "properties": {"valence offset": {"bar": "missed, with a mean error in a change of 0.92 eV, against a bar of 0.35 and 1.76 for predicting no change", "least_change_taken_as_resolved": "0.95 eV"}, "conduction offset": {"bar": "missed, with a mean error in a change of 0.70 eV, against a bar of 0.35 and 1.42 for predicting no change", "least_change_taken_as_resolved": "0.95 eV"}}}, "known_limit": "Our DFT code often warns that a k-mesh, which is shifted off Γ, lacks the crystal's symmetry. For 107 bulk crystals with that warning, the HSE06 gaps were within 0.1 eV of VASP's. Its effect on the slabs is untested.", "warnings": ["Nothing tests how far the two crystals would react in time, or whether this interface could be grown. Other faces, endings or oxygen contents can give very different values."], "substrate": {"formula": "HfS2", "space_group": "P-3m1", "lattice_lengths_A": [3.63, 3.63, 5.885], "face": "(0001)", "cells_in_the_ending": 1, "outer_planes_before_relaxing": "S, Hf at 1.4 Å, S at 2.9 Å", "on_the_relaxed_bare_face": "each element's outermost atom lies at a depth of 0.0 Å for S and 1.4 Å for Hf", "hse06_gap_eV": 1.85, "r2scan_rvv10_gap_without_spin_orbit_coupling_eV": 1.33, "spin_orbit_coupling_included": true, "bare_ionisation_energy_eV": 6.81, "bare_electron_affinity_eV": 4.96}, "film": {"formula": "InSe", "space_group": "R3m", "lattice_lengths_A": [4.022, 4.022, 25.297], "face": "(0001)", "cells_in_the_ending": 1, "outer_planes_before_relaxing": "Se, In at 1.3 Å", "on_the_relaxed_bare_face": "each element's outermost atom lies at a depth of 0.0 Å for Se and 1.2 Å for In", "note": "The lattice lengths are the unstrained crystal's, and the bare levels the strained film's.", "hse06_gap_eV": 1.12, "r2scan_rvv10_gap_without_spin_orbit_coupling_eV": 0.8, "spin_orbit_coupling_included": true, "bare_ionisation_energy_eV": 5.74, "bare_electron_affinity_eV": 4.62}, "fit": "3 cells of InSe(0001) on 4 of HfS₂(0001), with [1-100] along [11-20], in 45.6 Å² and 84 atoms; the film is strained by +4.2% and +4.2% in the plane and −3.1% along its normal", "values": {"valence_offset_eV": 1.06, "conduction_offset_eV": 0.33, "work_of_separation_J_per_m2": 0.22, "shortest_distance_across_A": 3.5, "interface_dipole_eV": -0.01, "alignment": "staggered (type II), with the lower conduction edge in HfS₂ and the higher valence edge in InSe"}, "standard_errors": {}, "definitions": {"valence_offset_eV": "The film's valence edge less the substrate's.", "conduction_offset_eV": "The film's conduction edge less the substrate's.", "work_of_separation_J_per_m2": "The energy to part the interface into two relaxed slabs, with the film still strained.", "shortest_distance_across_A": "The shortest distance between an atom of the substrate and one of the film.", "interface_dipole_eV": "How far joining raises the film's levels against the substrate's, from where a common vacuum level puts them."}, "search": ["the learned potential PET-MAD, with D3's dispersion, relaxed 32 placings, and has a work of separation of 0.25 J/m² for this one", "HfS₂ ends, before relaxing and in one cell of its face, in S, Hf at 1.4 Å, S at 2.9 Å", "InSe ends, before relaxing and in one cell of its face, in Se, In at 1.3 Å"], "other_endings": [], "bonding": "shortest distance across 3.50 Å (Se–S, the film's atom first); contacts within 1.17 times their covalent radii and 0.7 Å of both atoms' shortest: none", "structure": {"cell_A": [[7.26, 0.0, 0.0], [-3.63, 6.287, 0.0], [0.0, 0.0, 60.48]], "symbols": "S Hf S S Hf S S Hf S S Hf S S Hf S S Hf S S Hf S S Hf S S Hf S S Hf S S Hf S S Hf S S Hf S S Hf S S Hf S S Hf S Se In In Se Se In In Se Se In In Se Se In In Se Se In In Se Se In In Se Se In In Se Se In In Se Se In In Se", "substrate_atoms": 48, "positions_from_the_learned_potential_A": [[1.81, 1.04, 7.6], [3.62, 6.27, 9.04], [-0.0, 2.09, 10.47], [1.81, 1.05, 13.48], [0.0, 0.0, 14.92], [-0.0, 2.1, 16.35], [1.81, 1.05, 19.37], [0.0, 0.0, 20.8], [-0.0, 2.1, 22.24], [1.82, 1.06, 25.25], [-0.0, 0.01, 26.68], [-0.01, 2.11, 28.11], [-0.0, 4.18, 7.6], [5.44, 3.13, 9.04], [-1.82, 5.23, 10.47], [-0.0, 4.19, 13.48], [5.44, 3.14, 14.92], [-1.81, 5.24, 16.35], [-0.0, 4.19, 19.37], [5.44, 3.14, 20.8], [-1.81, 5.24, 22.24], [0.0, 4.2, 25.25], [-1.82, 3.16, 26.67], [-1.81, 5.26, 28.11], [5.44, 1.04, 7.6], [-0.01, 6.27, 9.04], [3.63, 2.09, 10.47], [5.44, 1.05, 13.48], [3.63, 0.0, 14.92], [3.63, 2.1, 16.35], [5.44, 1.05, 19.37], [3.63, 0.0, 20.8], [3.63, 2.1, 22.24], [5.44, 1.06, 25.24], [3.63, 0.01, 26.68], [3.63, 2.11, 28.13], [3.63, 4.18, 7.6], [1.81, 3.13, 9.04], [1.81, 5.23, 10.47], [3.63, 4.19, 13.48], [1.81, 3.14, 14.92], [1.81, 5.24, 16.35], [3.63, 4.19, 19.37], [1.81, 3.14, 20.8], [1.81, 5.24, 22.24], [3.63, 4.2, 25.24], [1.81, 3.15, 26.68], [1.82, 5.24, 28.12], [7.12, 0.05, 52.88], [2.28, 0.05, 51.7], [2.28, 0.05, 48.9], [-0.14, 4.25, 47.72], [2.28, 0.05, 44.7], [1.07, 2.14, 43.52], [1.07, 2.15, 40.73], [2.28, 0.05, 39.55], [1.07, 2.14, 36.53], [3.49, 2.14, 35.36], [-0.14, 4.24, 32.54], [1.09, 2.14, 31.4], [3.49, 2.14, 52.88], [5.91, 2.14, 51.7], [5.91, 2.15, 48.9], [7.12, 0.05, 47.72], [5.91, 2.14, 44.7], [4.7, 4.24, 43.52], [4.7, 4.25, 40.73], [5.91, 2.15, 39.55], [4.7, 4.24, 36.53], [-0.14, 4.24, 35.35], [7.12, 0.04, 32.54], [4.69, 4.22, 31.39], [-0.14, 4.24, 52.88], [2.28, 4.24, 51.7], [2.28, 4.25, 48.9], [3.49, 2.15, 47.72], [2.28, 4.24, 44.7], [4.7, 0.05, 43.52], [4.7, 0.05, 40.73], [2.28, 4.25, 39.55], [4.7, 0.05, 36.53], [7.12, 0.05, 35.35], [3.5, 2.14, 32.57], [4.7, 0.06, 31.39]], "relaxed_positions_A": [[1.81, 1.04, 7.6], [3.62, 6.27, 9.04], [-0.0, 2.09, 10.47], [1.81, 1.05, 13.48], [0.0, 0.0, 14.92], [0.0, 2.1, 16.35], [1.81, 1.05, 19.37], [0.0, 0.0, 20.8], [0.0, 2.1, 22.24], [1.82, 1.06, 25.23], [-0.0, 0.01, 26.66], [-0.01, 2.1, 28.1], [-0.0, 4.18, 7.6], [5.44, 3.13, 9.04], [-1.82, 5.23, 10.47], [0.0, 4.19, 13.48], [5.44, 3.14, 14.92], [-1.81, 5.24, 16.35], [0.0, 4.19, 19.37], [5.44, 3.14, 20.8], [-1.81, 5.24, 22.24], [0.0, 4.2, 25.23], [-1.82, 3.16, 26.67], [-1.81, 5.26, 28.1], [5.44, 1.04, 7.6], [-0.01, 6.27, 9.04], [3.63, 2.09, 10.47], [5.44, 1.05, 13.48], [3.63, 0.0, 14.92], [3.63, 2.1, 16.35], [5.44, 1.05, 19.37], [3.63, 0.0, 20.8], [3.63, 2.1, 22.24], [5.44, 1.06, 25.23], [3.63, 0.01, 26.67], [3.63, 2.11, 28.12], [3.63, 4.18, 7.6], [1.81, 3.13, 9.04], [1.81, 5.23, 10.47], [3.63, 4.19, 13.48], [1.81, 3.14, 14.92], [1.81, 5.24, 16.35], [3.63, 4.19, 19.37], [1.81, 3.14, 20.8], [1.81, 5.24, 22.24], [3.63, 4.2, 25.23], [1.81, 3.15, 26.67], [1.82, 5.24, 28.1], [7.12, 0.05, 52.89], [2.28, 0.05, 51.72], [2.28, 0.05, 48.91], [-0.14, 4.24, 47.74], [2.28, 0.05, 44.71], [1.07, 2.14, 43.54], [1.07, 2.15, 40.74], [2.28, 0.05, 39.57], [1.07, 2.14, 36.54], [3.49, 2.14, 35.38], [-0.14, 4.24, 32.57], [1.09, 2.14, 31.42], [3.49, 2.14, 52.89], [5.91, 2.14, 51.72], [5.91, 2.15, 48.91], [7.12, 0.05, 47.74], [5.91, 2.14, 44.71], [4.7, 4.24, 43.54], [4.7, 4.24, 40.74], [5.91, 2.15, 39.57], [4.7, 4.24, 36.54], [-0.14, 4.24, 35.37], [7.12, 0.04, 32.57], [4.69, 4.23, 31.41], [-0.14, 4.24, 52.89], [2.28, 4.24, 51.72], [2.28, 4.24, 48.91], [3.49, 2.15, 47.74], [2.28, 4.24, 44.71], [4.7, 0.05, 43.54], [4.7, 0.05, 40.74], [2.28, 4.24, 39.57], [4.7, 0.05, 36.54], [7.12, 0.05, 35.37], [3.5, 2.14, 32.6], [4.7, 0.06, 31.41]], "largest_force_eV_per_A": 0.012}, "run_times": ["structure search with the learned potential PET-MAD and D3 (84 atoms): 92 s on 16 vCPUs (AMD EPYC).", "r²SCAN+rVV10 potentials and edges of a bulk crystal in our DFT code, 2 runs (3 to 4 atoms): 5 to 8 s each on 16 vCPUs (AMD EPYC, Intel Xeon).", "HSE06 band edges of a bulk crystal in our DFT code, 2 runs (3 to 4 atoms): 8 to 13 s each on 16 vCPUs (AMD EPYC).", "r²SCAN+rVV10 relaxation of a slab in our DFT code, 3 runs (36 to 84 atoms): 23 to 264 s each on 16 vCPUs (AMD EPYC).", "r²SCAN+rVV10 single point of a slab in our DFT code, 3 runs (36 to 84 atoms): 16 to 155 s each on 16 vCPUs (AMD EPYC)."]}